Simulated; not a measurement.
{"formula": "La8Si5Bi", "space_group": "I-4", "property": "magnetic ground state among collinear orders", "method": {"name": "r²SCAN", "program": "dft", "known_error": "On metals with no moment on V to Ni or in an f shell in our tests, it told rightly whether a magnet has a net moment or is an antiferromagnet in 4 of 7, gave moments to 7 of 18 that have no magnetic order, and made weak magnets' moments several times too large. Its competing phases and elements may have used any of our builds. Put on one zero, their energies agreed within 0.13 meV per atom in nine of ten, but about one magnetic run in fifty ended in another state."}, "notes": ["The values leave out spin–orbit coupling."], "values": {"magnetic_order": "none", "kind_of_order_is_decided_in_this_method": true, "net_moment_μB_per_formula_unit": 0.0}, "structure": {"cell": {"a": 9.452, "c": 9.412}, "sites": [["La", "8g", 0.0657, 0.3122, 0.9356], ["La", "8g", 0.0694, 0.169, 0.3126], ["Si", "2a", 0, 0, 0], ["Si", "8g", 0.1263, 0.2496, 0.6238], ["Bi", "2c", 0, 0.5, 0.25]], "relaxed_in": "r²SCAN", "starting_structure": "a guess, made by putting other elements into a known structure and scaling its cell"}, "ground_state": {"method": "r²SCAN", "program": "dft", "energy_above_hull_meV_per_atom": 10}, "notes_on_the_results": {"notes": ["No lower state came from starting with parallel spins."]}}